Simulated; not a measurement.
{"material": "Pnnm FeSe₂(010) on Pmn2₁ Te₂SO₇(010)", "family": "junctions of semiconductors and insulators", "design": {"substrate": "Te2SO7", "film": "FeSe2", "fit": 1}, "method": "One abrupt interface between two stoichiometric slabs in vacuum, at 0 K, with the film strained to the substrate. Indices are on the axes of each space group's standard setting. Each crystal was relaxed beforehand in r²SCAN+rVV10 in VASP. The learned potential PET-MAD ranked its faces and endings, and with D3 chose the arrangement, and but for magnetic metals and some other magnets set the film's thinning and inner displacements and each slab's far face, which DFT holds as they are. r²SCAN+rVV10 in our DFT code (PAW, 480 eV, dipole correction) relaxed up to 6 Å on each side of the interface, and the same atoms of each slab alone, for up to three pairs of endings. The values are those of the pair with the highest work of separation less the cost of its two cuts, which is the potential's. Band edges are those of the unstrained bulk crystals in HSE06, plus any spin–orbit shift, lined up by the atoms' potentials in each slab's middle, and followed to the interface along any field there. The spin–orbit shifts of Te₂SO₇ and FeSe₂ are from r²SCAN in VASP.", "check_against_measurements": {"summary": "The valence offsets were compared with published measurements on 103 pairs, whatever face was measured, and the conduction offsets on 40, many of them derived from measured gaps. They were 0.91 and 0.93 eV off (root mean square). Half of the valence offsets were within 0.38 eV, but 19 missed by over 1 eV, and the worst by 3.9 eV. Sorted afterwards, those with a face that is said to be made neutral by a partly filled plane, or with a warning of a field, did no better than predicting no change, and those with a gap of over 6 eV were about 1.2 eV off. The work and the dipole are unchecked. About a fifth of the library was added after this comparison: most of its magnets, ordered alloys and semimetals, every crystal of over 24 atoms, and those with Pr, Nd or a noble gas.", "properties": {"valence offset": {"bar": "missed, with a mean error in a change of 0.92 eV, against a bar of 0.35 and 1.76 for predicting no change", "least_change_taken_as_resolved": "0.95 eV"}, "conduction offset": {"bar": "missed, with a mean error in a change of 0.70 eV, against a bar of 0.35 and 1.42 for predicting no change", "least_change_taken_as_resolved": "0.95 eV"}}}, "warnings": ["Nothing tests how far the two crystals would react in time, or whether this interface could be grown. Other faces, endings or oxygen contents can give very different values."], "caution": "Some of these results are doubtful; see the notes after them.", "substrate": {"formula": "Te2SO7", "space_group": "Pmn2_1", "lattice_lengths_A": [8.824, 6.931, 4.598], "face": "(010)", "cells_in_the_ending": 1, "outer_planes_before_relaxing": "O, SO₂ at 1.5 Å, O at 2.4 Å", "on_the_relaxed_bare_face": "each element's outermost atom lies at a depth of 0.0 Å for O, 1.3 Å for S and 3.3 Å for Te", "hse06_gap_eV": 4.82, "r2scan_rvv10_gap_without_spin_orbit_coupling_eV": 4.11, "spin_orbit_coupling_included": true, "bare_ionisation_energy_eV": 9.13, "bare_electron_affinity_eV": 4.3}, "film": {"formula": "FeSe2", "space_group": "Pnnm", "lattice_lengths_A": [4.77, 5.745, 3.572], "face": "(010)", "cells_in_the_ending": 1, "outer_planes_before_relaxing": "Se, Fe at 0.8 Å, Se at 1.5 Å, Se at 2.9 Å", "on_the_relaxed_bare_face": "each element's outermost atom lies at a depth of 0.0 Å for Se and 0.9 Å for Fe", "note": "The lattice lengths are the unstrained crystal's, and the bare levels the strained film's.", "hse06_gap_eV": 1.55, "r2scan_rvv10_gap_without_spin_orbit_coupling_eV": 0.79, "spin_orbit_coupling_included": true, "bare_ionisation_energy_eV": 5.59, "bare_electron_affinity_eV": 4.03}, "fit": "5 cells of FeSe₂(010) on 2 of Te₂SO₇(010), with [100] along [001], in 81.1 Å² and 240 atoms; the film is strained by −1.2% and −3.6% in the plane and +1.0% along its normal", "values": {"valence_offset_eV": 3.75, "conduction_offset_eV": 0.48, "work_of_separation_J_per_m2": 0.28, "shortest_distance_across_A": 2.12, "interface_dipole_eV": 0.21, "alignment": "staggered (type II), with the lower conduction edge in Te₂SO₇ and the higher valence edge in FeSe₂"}, "standard_errors": {}, "definitions": {"valence_offset_eV": "The film's valence edge less the substrate's.", "conduction_offset_eV": "The film's conduction edge less the substrate's.", "work_of_separation_J_per_m2": "The energy to part the interface into two relaxed slabs, with the film still strained.", "shortest_distance_across_A": "The shortest distance between an atom of the substrate and one of the film.", "interface_dipole_eV": "How far joining raises the film's levels against the substrate's, from where a common vacuum level puts them."}, "search": ["the learned potential PET-MAD, with D3's dispersion, relaxed 32 placings, and has a work of separation of 0.42 J/m² for this one", "Te₂SO₇ ends, before relaxing and in one cell of its face, in O, SO₂ at 1.5 Å, O at 2.4 Å", "FeSe₂ ends, before relaxing and in one cell of its face, in Se, Fe at 0.8 Å, Se at 1.5 Å, Se at 2.9 Å"], "other_endings": [], "bonding": "shortest distance across 2.12 Å (Fe–O, the film's atom first); contacts within 1.17 times their covalent radii and 0.7 Å of both atoms' shortest: Fe–O 2.5 per nm² at 2.12 Å", "structure": {"cell_A": [[4.598, 0.0, 0.0], [0.0, 17.648, 0.0], [0.0, 0.0, 60.48]], "symbols": "O S O O O Te Te O O O O O O Te Te O O O O S S O O O O Te Te O O O O O O Te Te O O O O S S O O O O Te Te O O O O O O Te Te O O O S O O S O O O Te Te O O O O O O Te Te O O O O S S O O O O Te Te O O O O O O Te Te O O O O S S O O O O Te Te O O O O O O Te Te O O O S O Se Fe Se Se Fe Se Se Fe Se Se Fe Se Se Fe Se Se Fe Se Se Fe Se Se Fe Se Se Fe Se Se Fe Se Se Fe Se Se Fe Se Se Fe Se Se Fe Se Se Fe Se Se Fe Se Se Fe Se Se Fe Se Se Fe Se Se Fe Se Se Fe Se Se Fe Se Se Fe Se Se Fe Se Se Fe Se Se Fe Se Se Fe Se Se Fe Se Se Fe Se Se Fe Se Se Fe Se Se Fe Se Se Fe Se Se Fe Se Se Fe Se Se Fe Se Se Fe Se Se Fe Se Se Fe Se Se Fe Se", "substrate_atoms": 120, "positions_from_the_learned_potential_A": [[0.32, 4.42, 7.16], [4.33, 4.42, 8.44], [3.46, 3.19, 8.66], [3.47, 5.64, 8.66], [0.73, 4.41, 9.58], [2.3, 2.67, 10.43], [2.3, 6.15, 10.44], [3.97, 1.97, 11.04], [3.97, 6.86, 11.05], [2.82, 4.41, 11.1], [0.51, 17.65, 12.39], [1.69, 2.4, 12.35], [1.68, 6.41, 12.36], [4.59, 1.78, 12.96], [4.59, 7.05, 12.96], [0.14, 4.41, 13.96], [3.02, 0.0, 14.08], [1.1, 1.22, 14.88], [1.1, 7.6, 14.88], [1.94, 0.0, 15.08], [4.24, 4.41, 15.33], [3.4, 3.19, 15.53], [3.4, 5.63, 15.53], [0.72, 4.41, 16.32], [2.43, 0.0, 16.45], [2.28, 2.64, 17.43], [2.28, 6.18, 17.43], [4.0, 2.09, 18.01], [4.0, 6.73, 18.01], [2.72, 4.41, 18.04], [0.42, 0.0, 19.3], [1.7, 2.32, 19.32], [1.7, 6.5, 19.32], [4.58, 1.77, 19.91], [4.58, 7.06, 19.91], [0.14, 4.41, 20.89], [3.02, 0.0, 21.02], [1.1, 1.22, 21.81], [1.1, 7.6, 21.81], [1.94, 0.0, 22.01], [4.24, 4.41, 22.26], [3.4, 3.19, 22.46], [3.4, 5.63, 22.46], [0.72, 4.41, 23.25], [2.43, 17.64, 23.4], [2.24, 2.65, 24.25], [2.24, 6.17, 24.26], [3.93, 2.0, 24.89], [3.92, 6.82, 24.89], [2.83, 4.41, 24.84], [0.48, 0.14, 26.26], [1.61, 2.57, 26.2], [1.59, 6.23, 26.2], [4.52, 1.94, 26.79], [4.51, 6.88, 26.79], [3.12, 0.29, 28.09], [1.09, 1.54, 28.59], [1.09, 7.27, 28.59], [1.93, 0.36, 28.97], [2.3, 0.56, 30.36], [0.32, 13.24, 7.16], [4.33, 13.24, 8.44], [3.46, 12.02, 8.66], [3.47, 14.46, 8.66], [0.73, 13.24, 9.58], [2.3, 11.5, 10.43], [2.3, 14.97, 10.44], [3.97, 10.79, 11.04], [3.97, 15.68, 11.05], [2.82, 13.23, 11.1], [0.51, 8.82, 12.39], [1.69, 11.23, 12.35], [1.68, 15.23, 12.36], [4.59, 10.6, 12.96], [4.59, 15.87, 12.96], [0.14, 13.24, 13.96], [3.02, 8.82, 14.08], [1.1, 10.04, 14.88], [1.1, 16.43, 14.88], [1.94, 8.82, 15.08], [4.24, 13.24, 15.33], [3.4, 12.02, 15.53], [3.4, 14.46, 15.53], [0.72, 13.24, 16.32], [2.43, 8.82, 16.45], [2.28, 11.47, 17.43], [2.28, 15.01, 17.43], [4.0, 10.92, 18.01], [4.0, 15.56, 18.01], [2.72, 13.24, 18.04], [0.42, 8.82, 19.3], [1.7, 11.15, 19.32], [1.7, 15.33, 19.32], [4.58, 10.59, 19.91], [4.58, 15.88, 19.91], [0.14, 13.24, 20.89], [3.02, 8.82, 21.02], [1.1, 10.04, 21.81], [1.1, 16.43, 21.81], [1.94, 8.82, 22.01], [4.24, 13.24, 22.26], [3.4, 12.02, 22.46], [3.4, 14.46, 22.46], [0.72, 13.24, 23.25], [2.43, 8.84, 23.39], [2.34, 11.44, 24.35], [2.33, 15.02, 24.35], [4.04, 10.85, 25.0], [4.04, 15.61, 25.0], [2.77, 13.23, 25.0], [0.48, 8.67, 26.26], [1.73, 11.08, 26.33], [1.73, 15.37, 26.33], [0.05, 10.42, 26.88], [0.05, 16.04, 26.88], [3.12, 8.53, 28.09], [1.17, 9.72, 28.78], [1.17, 16.74, 28.78], [1.93, 8.45, 28.97], [2.31, 8.25, 30.36], [2.38, 7.94, 53.32], [3.64, 9.7, 52.38], [0.45, 7.94, 51.77], [2.74, 9.7, 50.36], [1.43, 7.94, 49.59], [0.11, 9.7, 48.82], [2.41, 7.94, 47.46], [3.73, 9.7, 46.7], [0.46, 7.94, 45.93], [2.76, 9.71, 44.56], [1.43, 7.94, 43.8], [0.11, 9.7, 43.03], [2.41, 7.94, 41.66], [3.73, 9.7, 40.89], [0.46, 7.94, 40.12], [2.76, 9.71, 38.76], [1.43, 7.94, 37.99], [0.11, 9.7, 37.22], [2.4, 7.93, 35.85], [3.73, 9.7, 35.12], [0.45, 7.94, 34.3], [2.75, 9.74, 32.97], [1.38, 7.99, 32.2], [0.02, 9.81, 31.45], [2.38, 11.47, 53.32], [3.64, 13.23, 52.38], [0.45, 11.47, 51.77], [2.74, 13.23, 50.36], [1.43, 11.47, 49.59], [0.11, 13.23, 48.82], [2.41, 11.47, 47.46], [3.73, 13.23, 46.7], [0.46, 11.47, 45.93], [2.76, 13.24, 44.56], [1.43, 11.47, 43.8], [0.11, 13.23, 43.03], [2.41, 11.47, 41.66], [3.73, 13.23, 40.89], [0.46, 11.47, 40.12], [2.76, 13.24, 38.76], [1.43, 11.47, 37.99], [0.11, 13.23, 37.22], [2.41, 11.47, 35.88], [3.74, 13.23, 35.12], [0.44, 11.47, 34.35], [2.76, 13.23, 32.94], [1.34, 11.49, 32.35], [0.09, 13.23, 31.38], [2.38, 15.0, 53.32], [3.64, 16.76, 52.38], [0.45, 15.0, 51.77], [2.74, 16.76, 50.36], [1.43, 14.99, 49.59], [0.11, 16.76, 48.82], [2.41, 14.99, 47.46], [3.73, 16.76, 46.7], [0.46, 15.0, 45.93], [2.76, 16.77, 44.56], [1.43, 15.0, 43.8], [0.11, 16.76, 43.03], [2.41, 14.99, 41.66], [3.73, 16.76, 40.89], [0.46, 15.0, 40.12], [2.76, 16.77, 38.76], [1.43, 15.0, 37.99], [0.11, 16.76, 37.22], [2.41, 15.0, 35.88], [3.73, 16.76, 35.12], [0.44, 14.99, 34.35], [2.75, 16.72, 32.97], [1.34, 14.97, 32.35], [0.02, 16.65, 31.46], [2.38, 0.88, 53.32], [3.64, 2.64, 52.38], [0.45, 0.88, 51.77], [2.74, 2.64, 50.36], [1.43, 0.88, 49.59], [0.11, 2.64, 48.82], [2.41, 0.88, 47.46], [3.73, 2.64, 46.7], [0.46, 0.88, 45.93], [2.76, 2.65, 44.56], [1.43, 0.88, 43.8], [0.11, 2.64, 43.03], [2.41, 0.88, 41.66], [3.73, 2.64, 40.89], [0.46, 0.88, 40.12], [2.76, 2.65, 38.76], [1.43, 0.88, 37.99], [0.11, 2.64, 37.22], [2.4, 0.88, 35.85], [3.74, 2.64, 35.08], [0.45, 0.87, 34.3], [2.77, 2.63, 32.88], [1.38, 0.82, 32.2], [0.08, 2.66, 31.35], [2.38, 4.41, 53.32], [3.64, 6.17, 52.38], [0.45, 4.41, 51.77], [2.74, 6.17, 50.36], [1.43, 4.41, 49.59], [0.11, 6.17, 48.82], [2.41, 4.41, 47.46], [3.73, 6.17, 46.7], [0.46, 4.41, 45.93], [2.76, 6.18, 44.56], [1.43, 4.41, 43.8], [0.11, 6.17, 43.03], [2.41, 4.41, 41.66], [3.73, 6.17, 40.89], [0.46, 4.41, 40.12], [2.76, 6.18, 38.76], [1.43, 4.41, 37.99], [0.11, 6.17, 37.22], [2.41, 4.41, 35.85], [3.74, 6.17, 35.08], [0.44, 4.4, 34.3], [2.76, 6.18, 32.88], [1.35, 4.41, 32.29], [0.08, 6.15, 31.36]], "relaxed_positions_A": [[0.32, 4.42, 7.16], [4.33, 4.42, 8.44], [3.46, 3.19, 8.66], [3.47, 5.64, 8.66], [0.73, 4.41, 9.58], [2.3, 2.67, 10.43], [2.3, 6.15, 10.44], [3.97, 1.97, 11.04], [3.97, 6.86, 11.05], [2.82, 4.41, 11.1], [0.51, 17.65, 12.39], [1.69, 2.4, 12.35], [1.68, 6.41, 12.36], [4.59, 1.78, 12.96], [4.59, 7.05, 12.96], [0.14, 4.41, 13.96], [3.02, 0.0, 14.08], [1.1, 1.22, 14.88], [1.1, 7.6, 14.88], [1.94, 0.0, 15.08], [4.24, 4.41, 15.33], [3.4, 3.19, 15.53], [3.4, 5.63, 15.53], [0.72, 4.41, 16.32], [2.43, 0.0, 16.45], [2.28, 2.64, 17.43], [2.28, 6.18, 17.43], [4.0, 2.09, 18.01], [4.0, 6.73, 18.01], [2.72, 4.41, 18.04], [0.42, 0.0, 19.3], [1.7, 2.32, 19.32], [1.7, 6.5, 19.32], [4.58, 1.77, 19.91], [4.58, 7.06, 19.91], [0.14, 4.41, 20.89], [3.02, 0.0, 21.02], [1.1, 1.22, 21.81], [1.1, 7.6, 21.81], [1.94, 0.0, 22.01], [4.24, 4.41, 22.26], [3.4, 3.19, 22.46], [3.4, 5.63, 22.46], [0.72, 4.41, 23.25], [2.44, 17.65, 23.38], [2.25, 2.65, 24.31], [2.25, 6.17, 24.31], [3.94, 2.03, 24.91], [3.94, 6.8, 24.92], [2.81, 4.41, 24.86], [0.45, 0.14, 26.25], [1.63, 2.54, 26.21], [1.63, 6.28, 26.21], [4.53, 1.94, 26.84], [4.53, 6.88, 26.84], [3.15, 0.3, 28.07], [1.12, 1.53, 28.56], [1.12, 7.28, 28.56], [1.97, 0.36, 28.97], [2.33, 0.56, 30.35], [0.32, 13.24, 7.16], [4.33, 13.24, 8.44], [3.46, 12.02, 8.66], [3.47, 14.46, 8.66], [0.73, 13.24, 9.58], [2.3, 11.5, 10.43], [2.3, 14.97, 10.44], [3.97, 10.79, 11.04], [3.97, 15.68, 11.05], [2.82, 13.23, 11.1], [0.51, 8.82, 12.39], [1.69, 11.23, 12.35], [1.68, 15.23, 12.36], [4.59, 10.6, 12.96], [4.59, 15.87, 12.96], [0.14, 13.24, 13.96], [3.02, 8.82, 14.08], [1.1, 10.04, 14.88], [1.1, 16.43, 14.88], [1.94, 8.82, 15.08], [4.24, 13.24, 15.33], [3.4, 12.02, 15.53], [3.4, 14.46, 15.53], [0.72, 13.24, 16.32], [2.43, 8.82, 16.45], [2.28, 11.47, 17.43], [2.28, 15.01, 17.43], [4.0, 10.92, 18.01], [4.0, 15.56, 18.01], [2.72, 13.24, 18.04], [0.42, 8.82, 19.3], [1.7, 11.15, 19.32], [1.7, 15.33, 19.32], [4.58, 10.59, 19.91], [4.58, 15.88, 19.91], [0.14, 13.24, 20.89], [3.02, 8.82, 21.02], [1.1, 10.04, 21.81], [1.1, 16.43, 21.81], [1.94, 8.82, 22.01], [4.24, 13.24, 22.26], [3.4, 12.02, 22.46], [3.4, 14.46, 22.46], [0.72, 13.24, 23.25], [2.44, 8.83, 23.38], [2.35, 11.45, 24.44], [2.35, 15.02, 24.44], [4.07, 10.9, 25.06], [4.06, 15.57, 25.06], [2.73, 13.23, 25.07], [0.45, 8.68, 26.25], [1.77, 11.06, 26.36], [1.77, 15.4, 26.36], [0.08, 10.41, 26.95], [0.08, 16.06, 26.95], [3.16, 8.52, 28.07], [1.23, 9.73, 28.75], [1.23, 16.73, 28.74], [1.97, 8.45, 28.97], [2.33, 8.25, 30.35], [2.35, 7.94, 53.33], [3.61, 9.7, 52.38], [0.41, 7.94, 51.78], [2.7, 9.7, 50.37], [1.4, 7.94, 49.59], [0.07, 9.7, 48.83], [2.37, 7.94, 47.47], [3.7, 9.7, 46.7], [0.42, 7.94, 45.93], [2.72, 9.71, 44.57], [1.4, 7.94, 43.8], [0.07, 9.7, 43.03], [2.37, 7.94, 41.66], [3.7, 9.7, 40.9], [0.42, 7.94, 40.13], [2.72, 9.71, 38.76], [1.4, 7.94, 38.0], [0.07, 9.7, 37.23], [2.37, 7.93, 35.86], [3.7, 9.7, 35.12], [0.41, 7.94, 34.31], [2.69, 9.73, 33.0], [1.35, 7.99, 32.21], [-0.02, 9.82, 31.47], [2.35, 11.47, 53.33], [3.61, 13.23, 52.38], [0.41, 11.47, 51.78], [2.7, 13.23, 50.37], [1.4, 11.46, 49.59], [0.07, 13.23, 48.83], [2.37, 11.46, 47.47], [3.7, 13.23, 46.7], [0.42, 11.47, 45.93], [2.72, 13.24, 44.57], [1.4, 11.47, 43.8], [0.07, 13.23, 43.03], [2.37, 11.46, 41.66], [3.7, 13.23, 40.9], [0.42, 11.47, 40.13], [2.72, 13.24, 38.76], [1.4, 11.47, 38.0], [0.07, 13.23, 37.23], [2.38, 11.47, 35.88], [3.71, 13.23, 35.11], [0.41, 11.47, 34.37], [2.72, 13.23, 32.96], [1.35, 11.48, 32.34], [0.12, 13.23, 31.34], [2.35, 15.0, 53.33], [3.61, 16.76, 52.38], [0.41, 15.0, 51.78], [2.7, 16.76, 50.37], [1.4, 14.99, 49.59], [0.07, 16.76, 48.83], [2.37, 14.99, 47.47], [3.7, 16.76, 46.7], [0.42, 15.0, 45.93], [2.72, 16.77, 44.57], [1.4, 15.0, 43.8], [0.07, 16.76, 43.03], [2.37, 14.99, 41.66], [3.7, 16.76, 40.9], [0.42, 15.0, 40.13], [2.72, 16.77, 38.76], [1.4, 15.0, 38.0], [0.07, 16.76, 37.23], [2.38, 14.99, 35.88], [3.7, 16.76, 35.12], [0.41, 14.99, 34.37], [2.69, 16.73, 33.0], [1.35, 14.98, 32.34], [-0.02, 16.64, 31.47], [2.35, 0.88, 53.33], [3.61, 2.64, 52.38], [0.41, 0.88, 51.78], [2.7, 2.64, 50.37], [1.4, 0.88, 49.59], [0.07, 2.64, 48.83], [2.37, 0.88, 47.47], [3.7, 2.64, 46.7], [0.42, 0.88, 45.93], [2.72, 2.65, 44.57], [1.4, 0.88, 43.8], [0.07, 2.64, 43.03], [2.37, 0.88, 41.66], [3.7, 2.64, 40.9], [0.42, 0.88, 40.13], [2.72, 2.65, 38.76], [1.4, 0.88, 38.0], [0.07, 2.64, 37.23], [2.37, 0.88, 35.86], [3.7, 2.63, 35.08], [0.41, 0.88, 34.31], [2.71, 2.63, 32.91], [1.35, 0.82, 32.21], [0.05, 2.67, 31.37], [2.35, 4.41, 53.33], [3.61, 6.17, 52.38], [0.41, 4.41, 51.78], [2.7, 6.17, 50.37], [1.4, 4.41, 49.59], [0.07, 6.17, 48.83], [2.37, 4.41, 47.47], [3.7, 6.17, 46.7], [0.42, 4.41, 45.93], [2.72, 6.18, 44.57], [1.4, 4.41, 43.8], [0.07, 6.17, 43.03], [2.37, 4.41, 41.66], [3.7, 6.17, 40.9], [0.42, 4.41, 40.13], [2.72, 6.18, 38.76], [1.4, 4.41, 38.0], [0.07, 6.17, 37.23], [2.37, 4.41, 35.85], [3.7, 6.18, 35.08], [0.4, 4.41, 34.33], [2.71, 6.19, 32.91], [1.34, 4.41, 32.29], [0.05, 6.14, 31.36]], "largest_force_eV_per_A": 0.075}, "notes_on_the_results": {"warnings": ["Alone, the slab of FeSe₂ has states deep in its gap, as a face that isn't fully reconstructed does. Its bare levels, the dipole and the work may therefore be far from a real surface's, and so may the line-up where the crystals hardly bond.", "The joined cell has next to no gap in r²SCAN, so the offsets depend on how the states there are filled.", "The comparison with measurements had no search of the whole zone, and took every spin–orbit shift from r²SCAN, so it doesn't test how the edges of FeSe₂ are found here."]}, "run_times": ["structure search with the learned potential PET-MAD and D3 (240 atoms): 939 s on 16 vCPUs (AMD EPYC).", "r²SCAN+rVV10 potentials and edges of a bulk crystal in our DFT code, 2 runs (6 to 20 atoms): 6 to 8 s each on 16 vCPUs (AMD EPYC).", "HSE06 band edges of a bulk crystal in our DFT code, 2 runs (6 to 20 atoms): 12 s each on 16 vCPUs (AMD EPYC, Intel Xeon).", "r²SCAN+rVV10 relaxation of a slab in our DFT code, 3 runs (120 to 240 atoms): 141 to 3,976 s each on 16 vCPUs (AMD EPYC, Intel Xeon).", "r²SCAN+rVV10 single point of a slab in our DFT code (240 atoms): 518 s on 60 vCPUs (AMD EPYC).", "r²SCAN+rVV10 single point of a slab in our DFT code, 2 runs (120 atoms): 97 to 112 s each on 16 vCPUs (AMD EPYC).", "HSE06 band edges of Te₂SO₇, at listed points and over the zone, in our DFT code (20 atoms): 17 s on 16 vCPUs (Intel Xeon).", "HSE06 band edges of FeSe₂, at listed points and over the zone, in our DFT code (6 atoms): 11 s on 16 vCPUs (AMD EPYC)."]}